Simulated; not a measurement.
{"property": "nucleation of a metal on a surface: a small cluster, flat against heaped", "metal": "Rh", "atoms": 4, "substrate": "bare rutile TiO₂(110)", "series": ["Rh clusters on bare rutile TiO₂(110), by the number of atoms", "Clusters of 4 atoms on bare rutile TiO₂(110), by the metal", "Clusters of 4 Rh atoms, by the substrate"], "slab": "The slab was cut from the bulk crystal, with 3 trilayers, of which the lowest is held. Its back has split water, which stands in for the crystal below. Its cell has 126 atoms. Binding on this face swings with the number of layers. The slab's highest filled level lies in its lower half, about 0.3 eV inside the upper half's gap.", "method": "Plane-wave PAW DFT, with a dipole correction, a 2×2 k-mesh and 0.03 eV of Gaussian smearing, from which the energies are extrapolated to none. r²SCAN+rVV10 (cutoff 570 eV) chose the structures. PBEsol (510 eV) and rev-vdW-DF2 (510 eV) relaxed those again wherever they give a value, with no wider search. All are on r²SCAN+rVV10's lattice. HSE06+D3(BJ) (510 eV) gives single points on r²SCAN+rVV10's structures. In the DFT code each final energy had a search for lower electronic states with collinear spins, which doesn't try every magnetic order. There is no spin–orbit, zero-point or thermal term, and no vibrations were calculated. The free atom is in each method's lowest state, which needn't be the real atom's.", "search": "The learned potentials PET-MAD-S v1.6.0 and PET-OMat-S v1.0.0 (with D3) and a third one relaxed 470 random, grown and altered starts, and any that split or came within 4.3 Å of its periodic image was dropped. r²SCAN+rVV10 at 450 eV on a 1×1 k-mesh shifted off Γ began to relax 21 of their low structures, and went on with 8, of which 2 had the full settings. A potential also chose some of the relaxations' steps, but every structure here ends on DFT's own forces (at most 0.06 eV/Å, or 0.08 in the other relaxed methods).", "definitions": "A cluster is heaped if an atom sits on top of others, or stands over 1.2 Å above one and clearly further from the slab, so an upright one counts. Any other is called flat, and can be tilted, puckered or even three-dimensional. Either may be a saddle. One under which a bond of the slab has parted counts apart, as reacted. Reactions, alloying and defects weren't searched for. But for their difference, the energies are of the lower of flat and heaped, and a positive binding is a gain.", "known_errors": "This method missed our own marks against measurements. In r²SCAN+rVV10, dimers' binding on metals had a median error of 47% (0.09 eV; always guessing the measured median gives 34%), too strong in 6 of 14, with the right sign in 10 of 11 changes over 0.1 eV. Lone atoms' binding, nearly all on metals, had a median error of 26% (0.53 eV; always guessing the measured median gives 15%), too strong in 21 of 26, with the right sign in 48 of 62 changes over 0.1 eV. Whether the flat cluster of six is the lower gave the observed wetting in 50 of 59 pairs, and wrongly said 'wets' in 9 and 'does not wet' in 0, while guessing that metals alone are wetted gets 50. No nitride, silica or passivated face was among these. A search of twice the effort from another seed, on 25 random pairs of this sort, ended over 0.1 eV lower for 8 of 129 structures and as much higher for 1 (by at most 1.2 eV, or 11% of that one's binding against free atoms). It found 6 forms that the first hadn't, and missed 3. With a denser mesh (and a metal one layer thicker) or a wider sheet, the binding per atom of 12 clusters of four against free atoms moved by at most 0.09 eV (2%). Heaped less flat moved by at most 0.11 eV (10% of its mean size), but for one case whose new search missed the lowest heap, by 2.0 eV.", "energies_eV": {"heaped less flat, for the whole cluster (positive if flat is lower)": {"r²SCAN+rVV10": 0.17, "PBEsol": -0.16, "rev-vdW-DF2": -0.07, "HSE06+D3(BJ)": -0.1}, "binding per atom, against lone adatoms": {"r²SCAN+rVV10": 1.03, "PBEsol": 1.18, "rev-vdW-DF2": 1.12, "HSE06+D3(BJ)": 0.72}, "binding of the last atom, against a lone adatom": {"r²SCAN+rVV10": 1.66, "PBEsol": 2.07, "rev-vdW-DF2": 1.94}, "energy per atom over the bulk metal": {"r²SCAN+rVV10": 2.11, "PBEsol": 2.3, "rev-vdW-DF2": 2.15}, "binding per atom, against free atoms": {"r²SCAN+rVV10": 3.68, "PBEsol": 4.37, "rev-vdW-DF2": 3.96, "HSE06+D3(BJ)": 3.07}, "binding against two clusters, of 2 and 2 atoms": {"r²SCAN+rVV10": 1.59, "PBEsol": 1.41, "rev-vdW-DF2": 1.65, "HSE06+D3(BJ)": 0.82}}, "agreement_on_the_sign": {"heaped less flat, for the whole cluster (positive if flat is lower)": "the methods disagree", "binding per atom, against lone adatoms": "all 4 methods agree"}, "structures_in_r²SCAN+rVV10": {"surface_cell_ang": [[10.97, 0.0], [3.31, 10.46]], "flat": {"shape": "planar", "raised_atoms": 0, "distances_between_neighbours_ang": [2.35, 2.39, 2.39, 2.39], "each_atom's_nearest_in_the_slab_ang": ["O 2.19, Ti 2.39", "O 2.15", "O 2.19, Ti 2.39", "O 2.15"], "heights_over_the_clean_slab's_highest_atom_but_H_ang": [0.88, 1.26, 0.88, 1.26], "largest_move_of_a_slab_atom_but_H_ang": 0.51, "bader_charge_e": 0.77, "atoms'_Hirshfeld_moments_muB": [0.5, 1.5, 0.5, 1.5], "moment_of_the_cell_muB": 4.0, "highest_filled_and_lowest_empty_level_on_the_mesh_from_the_vacuum_eV": [-5.36, -4.59], "binding_within_the_cluster_lifted_off_and_frozen_eV": 8.94, "binding_of_that_frozen_cluster_to_the_slab_eV": 5.77, "distance_to_its_periodic_image_ang": 7.7, "atoms_from_its_middle_ang": ["Rh 1.66 -0.25 -0.19", "Rh 0.25 1.65 0.19", "Rh -0.27 -1.66 -0.19", "Rh -1.65 0.26 0.19"], "nearest_slab_atoms_ang": ["O -0.55 3.21 -1.05", "O -2.90 1.49 -1.05", "O 3.05 -1.69 -1.07", "O 0.69 -3.42 -1.07", "Ti 1.26 0.77 -2.32", "Ti -1.11 -0.97 -2.32", "O 3.29 0.68 -2.25", "O -1.64 -2.93 -2.25", "O 0.85 -1.16 -2.69", "O -0.65 0.89 -2.51", "O 1.80 2.65 -2.21", "O -3.08 -0.92 -2.21", "Ti 1.95 -2.67 -2.31", "Ti -1.84 2.51 -2.29"]}, "heaped": {"shape": "three-dimensional", "raised_atoms": 1, "distances_between_neighbours_ang": [2.44, 2.44, 2.45, 2.47, 2.57, 2.57], "each_atom's_nearest_in_the_slab_ang": ["O 2.06", "O 2.08", "Ti 4.31", "O 2.08"], "heights_over_the_clean_slab's_highest_atom_but_H_ang": [0.59, 1.07, 2.81, 1.07], "largest_move_of_a_slab_atom_but_H_ang": 0.47, "bader_charge_e": 0.6, "atoms'_Hirshfeld_moments_muB": [0.3, 0.4, 0.9, 0.4], "moment_of_the_cell_muB": 2.0, "highest_filled_and_lowest_empty_level_on_the_mesh_from_the_vacuum_eV": [-4.88, -4.2], "binding_within_the_cluster_lifted_off_and_frozen_eV": 9.24, "binding_of_that_frozen_cluster_to_the_slab_eV": 5.31, "distance_to_its_periodic_image_ang": 8.8, "atoms_from_its_middle_ang": ["Rh -0.80 1.09 -0.79", "Rh -0.49 -1.41 -0.32", "Rh -0.21 0.28 1.43", "Rh 1.50 0.04 -0.32"], "nearest_slab_atoms_ang": ["O -1.02 1.40 -2.82", "O 0.36 -2.96 -1.41", "O 2.73 -1.22 -1.41", "Ti -1.41 -0.56 -2.63", "Ti 0.97 1.18 -2.63", "O -3.22 2.01 -1.40", "O -0.94 3.69 -1.40", "O -1.97 -2.44 -2.55", "O 2.94 1.15 -2.55", "O 0.51 -0.68 -2.98", "Ti -2.21 3.03 -2.59", "Ti 1.65 -2.24 -2.62"]}}, "states_in_HSE06+D3(BJ)": {"flat": {"moment_of_the_cell_muB": 4.0, "highest_filled_and_lowest_empty_level_on_the_mesh_from_the_vacuum_eV": [-5.84, -4.06]}, "heaped": {"moment_of_the_cell_muB": 2.0, "highest_filled_and_lowest_empty_level_on_the_mesh_from_the_vacuum_eV": [-5.42, -3.75]}, "clean slab": {"band_edges_from_the_vacuum_on_a_2x2_mesh_through_Gamma_eV": [-8.27, -4.88]}, "D3's_part_of_heaped_less_flat_which_can_jump_with_coordination_eV": 0.17}, "lone_adatom": {"binding_against_the_free_atom_eV": {"r²SCAN+rVV10": 2.65, "PBEsol": 3.2, "rev-vdW-DF2": 2.84, "HSE06+D3(BJ)": 2.35}, "in_r²SCAN+rVV10": {"each_atom's_nearest_in_the_slab_ang": ["O 2.12, O 2.14, Ti 2.29"], "heights_over_the_clean_slab's_highest_atom_but_H_ang": [0.61], "largest_move_of_a_slab_atom_but_H_ang": 0.24, "bader_charge_e": 0.39, "atoms'_Hirshfeld_moments_muB": [0.9], "moment_of_the_cell_muB": 1.0, "highest_filled_and_lowest_empty_level_on_the_mesh_from_the_vacuum_eV": [-5.93, -4.59]}}, "free_atom's_unpaired_electrons": {"r²SCAN+rVV10": 3.0, "PBEsol": 3.0, "rev-vdW-DF2": 3.0, "HSE06+D3(BJ)": 3.0}, "bulk_metal_cohesive_energy_eV": {"r²SCAN+rVV10": 5.79, "PBEsol": 6.67, "rev-vdW-DF2": 6.11}, "clean_slab_in_r²SCAN+rVV10": {"band_edges_from_the_vacuum_on_a_2x2_mesh_through_Gamma_eV": [-7.53, -5.3]}, "other_runs": "Those of the lone adatom, the clean slab and the other references are in this pair's record of two atoms, and each smaller cluster's in its own.", "run_times": ["relaxations with a learned potential, and not DFT, 5 runs (130 atoms): 1 to 33 s each on one shared H100.", "search for a cluster's structures on the learned potential PET-MAD-S v1.6.0 (130 atoms): 1,347 s on 8 vCPUs (AMD EPYC).", "search for a cluster's structures on the learned potential PET-OMat-S v1.0.0 (130 atoms): 945 s on 8 vCPUs (AMD EPYC).", "r²SCAN+rVV10 points of a first look at a cluster, in the DFT code, 8 runs (130 atoms): 229 to 675 s each on 8 vCPUs (AMD EPYC, Intel Xeon).", "r²SCAN+rVV10 points of a first look at a cluster (first steps chosen on PET-MAD-S v1.6.0, corrected to them), in the DFT code, 9 runs (130 atoms): 255 to 688 s each on 8 vCPUs (AMD EPYC, Intel Xeon).", "r²SCAN+rVV10 points of a first look at a cluster (first steps chosen on PET-OMat-S v1.0.0, corrected to them), in the DFT code, 4 runs (130 atoms): 248 to 857 s each on 8 vCPUs (AMD EPYC, Intel Xeon).", "r²SCAN+rVV10 points that relax a cluster (first steps chosen on PET-MAD-S v1.6.0, corrected to them), in the DFT code, 4 runs (130 atoms): 268 to 1,563 s each on 8 vCPUs (AMD EPYC, Intel Xeon).", "r²SCAN+rVV10 points that relax a cluster, in the DFT code (130 atoms): 519 s on 8 vCPUs (Intel Xeon).", "r²SCAN+rVV10 points that relax a cluster (first steps chosen on PET-OMat-S v1.0.0, corrected to them), in the DFT code, 3 runs (130 atoms): 462 to 754 s each on 8 vCPUs (AMD EPYC, Intel Xeon).", "r²SCAN+rVV10 points that relax a cluster, with the search for lower states (first steps chosen on PET-MAD-S v1.6.0, corrected to them), in the DFT code (130 atoms): 1,660 s on 16 vCPUs (Intel Xeon).", "r²SCAN+rVV10 points that relax a cluster, with the search for lower states (first steps chosen on PET-OMat-S v1.0.0, corrected to them), in the DFT code (130 atoms): 4,470 s on 16 vCPUs (Intel Xeon).", "PBEsol points that relax a cluster, with the search for lower states (first steps chosen on PET-MAD-S v1.6.0, corrected to them), in the DFT code (130 atoms): 945 s on 16 vCPUs (AMD EPYC).", "rev-vdW-DF2 points that relax a cluster, with the search for lower states (first steps chosen on PET-MAD-S v1.6.0, corrected to them), in the DFT code (130 atoms): 583 s on 16 vCPUs (AMD EPYC).", "HSE06+D3(BJ) single point of a cluster on its slab, with the search for lower states, in the DFT code, 2 runs (130 atoms): 235 to 250 s each on one H200.", "r²SCAN+rVV10 single points of a cluster lifted off its slab, with the search for lower states, in the DFT code, 2 runs (4 atoms): 669 to 1,191 s each on 8 vCPUs (AMD EPYC, Intel Xeon).", "PBEsol points that relax a cluster, with the search for lower states (first steps chosen on PET-OMat-S v1.0.0, corrected to them), in the DFT code (130 atoms): 486 s on 16 vCPUs (AMD EPYC).", "rev-vdW-DF2 points that relax a cluster, with the search for lower states (first steps chosen on PET-OMat-S v1.0.0, corrected to them), in the DFT code (130 atoms): 527 s on 16 vCPUs (AMD EPYC)."]}